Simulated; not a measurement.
{"formula": "Fr2U3S8", "space_group": "C2/m", "property": "effective masses", "method": {"name": "r²SCAN+rVV10 without spin–orbit coupling or phonons, as the bare bands' conductivity masses, averaged over each edge's carriers at 300 K", "program": "The DFT code and BoltzTraP2 26.3.1"}, "notes": ["A carrier's mass is the harmonic mean over directions.", "The distance to the next band is the least at one k-point, among the states within 0.1 eV of the edge.", "The moments are held in their order, which a real crystal may have lost at 300 K. Another order, even of nearly the same energy, can halve or double a heavy mass.", "Values are capped at 50 mₑ. A heavier mass is only rough, and the interpolation's noise can make it far too light.", "In reality an actinide's 5f bands are much changed by spin–orbit coupling and by correlation, which are left out, so the figures for any edge that is made of them are only a rough guide.", "The remaining notes are on the crystal's structure and ground state.", "Nearly all the compounds of Fr from which the hull is built are copies of like elements' compounds, so a missing competing phase is likelier than usual.", "A partly filled 5f shell has several states in r²SCAN, and a calculation can end in one that is up to 0.1 eV per atom above the lowest, with another gap and another ranking of the magnetic orders.", "The ground state's moments on uranium are the spins alone, without the orbital moments that spin–orbit coupling brings. The real moments on uranium, and their order, may be quite different, or they may vanish.", "r²SCAN puts the filled 5f levels of uranium too high and the empty ones too low, so the real gap may be much wider than r²SCAN's.", "The ground state's two gaps alone don't show whether spin–orbit coupling has inverted the bands.", "r²SCAN+rVV10 can choose the wrong magnetic order, or give one to a crystal that really has none."], "caution": "Some of these results are doubtful; see the notes after them.", "structure": {"cell": {"a": 16.786, "b": 8.115, "c": 6.949, "beta": 107.43}, "sites": [["Fr", "4i", 0.2678, 0, 0.8325], ["U", "2a", 0, 0, 0], ["U", "4h", 0, 0.2587, 0.5], ["S", "4i", 0.0869, 0, 0.3932], ["S", "4i", 0.4031, 0, 0.5329], ["S", "8j", 0.0854, 0.2237, 0.883]], "relaxed_in": "r²SCAN+rVV10", "starting_structure": "a guess, made by putting other elements into another crystal's structure, with its cell estimated from like compounds, by learned potentials and a fit to DFT's volumes"}, "values": {"electron_mass_mₑ": 2.3, "electron_masses_by_direction_mₑ": {"along b": 0.78, "at 14° from the normal to the ab plane": "over 50", "at 14° from a": "over 50"}, "electron_density_of_states_mass_mₑ": 5.7, "effective_density_of_conduction_states_at_300_K_per_cm3": 3.4e+20, "distance_to_the_next_conduction_band_of_its_spin_eV": 0.08, "hole_mass_mₑ": 4.0, "hole_masses_by_direction_mₑ": {"along b": 1.3, "along c": "over 50", "normal to the bc plane": "over 50"}, "hole_density_of_states_mass_mₑ": 6.5, "effective_density_of_valence_states_at_300_K_per_cm3": 4.1e+20, "distance_to_the_next_valence_band_of_its_spin_eV": 0.39}, "ground_state": {"method": "r²SCAN+rVV10", "program": "dft", "energy_above_hull_meV_per_atom": 31, "magnetic_order": "antiferromagnetic"}, "notes_on_the_results": {"notes": ["Electrons: 0.78 mₑ along b, 6200 at 14° from the normal to the ab plane and 11000 at 14° from a, with a harmonic mean of 2.34. Their density-of-states mass, with all bands and valleys, is 5.67 mₑ. At the edge's own wavevector, the next band of its spin lies 0.17 eV higher. Among the states within 0.1 eV of the edge, that vertical distance falls to about 0.08 eV.", "Holes: 1.34 mₑ along b, 2400 along c and 17000 normal to the bc plane, with a harmonic mean of 4.01. Their density-of-states mass, with all bands and valleys, is 6.48 mₑ. At the edge's own wavevector, the next band of its spin lies 0.49 eV lower. Among the states within 0.1 eV of the edge, that vertical distance falls to about 0.39 eV.", "The gap of these bands, 0.25 eV, is well under HSE06's, 0.65, so their edges may be other states than the real ones, or have other shapes.", "The magnetic cell is twice as large as the crystal's primitive cell. That folds the bands, so the next band can be the same one, brought from another wavevector."], "on_the_method": {"known_error": "We have no test on magnets or on bands as narrow as its holes', whose masses depend strongly on the functional, and whose real carriers often hop as small polarons."}}, "run_times": {"this_property": ["r²SCAN+rVV10 single point with band energies, 6 runs (26 atoms, 48 k-points, spin-polarised): from 7.6 min (bands at 21 k-points) to 33 min (bands at 320 k-points) on 16 vCPUs, summing to 2.0 h.", "BoltzTraP2, band interpolation and Boltzmann transport (26 atoms, 14 bands, 253 irreducible k-points): 4 s on 4 vCPUs (AMD EPYC).", "Together these used 33 vCPU-hours."]}}